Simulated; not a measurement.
{"property": "nucleation of a metal on a surface: a small cluster, flat against heaped", "metal": "Al", "atoms": 5, "substrate": "W(110)", "series": ["Al clusters on W(110), by the number of atoms", "Clusters of 5 atoms on W(110), by the metal", "Clusters of 5 Al atoms, by the substrate"], "slab": "The slab was cut from the bulk crystal, and its lowest 48 atoms are held. Its cell has 96 atoms.", "method": "Plane-wave PAW DFT, with a dipole correction, a 3×3 k-mesh and 0.15 eV of Gaussian smearing, from which the energies are extrapolated to none. r²SCAN+rVV10 (cutoff 450 eV) chose the structures. RPBE (420 eV) and PBEsol (420 eV) relaxed those again wherever they give a value, with no wider search. Each of these has its own lattice constant. In the DFT code each final energy had a search for lower electronic states with collinear spins, which doesn't try every magnetic order. There is no spin–orbit, zero-point or thermal term, and no vibrations were calculated. The free atom is in each method's lowest state, which needn't be the real atom's.", "search": "The learned potentials PET-MAD-S v1.6.0 and PET-OMat-S v1.0.0 (with D3) relaxed 200 random, grown and altered starts, and any that split or came within 4.3 Å of its periodic image was dropped. r²SCAN+rVV10 at 450 eV on a 2×2 k-mesh shifted off Γ began to relax 16 of their low structures, and went on with 4, of which 2 had the full settings. A potential also chose some of the relaxations' steps, but every structure here ends on DFT's own forces (at most 0.06 eV/Å, or 0.08 in the other relaxed methods).", "definitions": "A cluster is heaped if an atom sits on top of others, or stands over 1.2 Å above one and clearly further from the slab, so an upright one counts. Any other is called flat, and can be tilted, puckered or even three-dimensional. Either may be a saddle. One under which a bond of the slab has parted counts apart, as reacted. Reactions, alloying and defects weren't searched for. But for their difference, the energies are of the lower of flat and heaped, and a positive binding is a gain.", "known_errors": "This method missed our own marks against measurements. In r²SCAN+rVV10, dimers' binding on metals had a median error of 47% (0.09 eV; always guessing the measured median gives 34%), too strong in 6 of 14, with the right sign in 10 of 11 changes over 0.1 eV. Lone atoms' binding, nearly all on metals, had a median error of 26% (0.53 eV; always guessing the measured median gives 15%), too strong in 21 of 26, with the right sign in 48 of 62 changes over 0.1 eV. Whether the flat cluster of six is the lower gave the observed wetting in 50 of 59 pairs, and wrongly said 'wets' in 9 and 'does not wet' in 0, while guessing that metals alone are wetted gets 50. No nitride, silica or passivated face was among these. A search of twice the effort from another seed, on 25 random pairs of this sort, ended over 0.1 eV lower for 8 of 129 structures and as much higher for 1 (by at most 1.2 eV, or 11% of that one's binding against free atoms). It found 6 forms that the first hadn't, and missed 3. With a denser mesh (and a metal one layer thicker) or a wider sheet, the binding per atom of 12 clusters of four against free atoms moved by at most 0.09 eV (2%). Heaped less flat moved by at most 0.11 eV (10% of its mean size), but for one case whose new search missed the lowest heap, by 2.0 eV.", "energies_eV": {"heaped less flat, for the whole cluster (positive if flat is lower)": {"r²SCAN+rVV10": 0.99, "RPBE": 0.77, "PBEsol": 0.96}, "binding per atom, against lone adatoms": {"r²SCAN+rVV10": 0.34, "RPBE": 0.32, "PBEsol": 0.35}, "binding of the last atom, against a lone adatom": {"r²SCAN+rVV10": 0.38, "RPBE": 0.36, "PBEsol": 0.4}, "energy per atom over the bulk metal": {"r²SCAN+rVV10": -0.88, "RPBE": -0.73, "PBEsol": -0.78}, "binding per atom, against free atoms": {"r²SCAN+rVV10": 4.62, "RPBE": 3.89, "PBEsol": 4.59}, "binding against two clusters, of 3 and 2 atoms": {"r²SCAN+rVV10": 0.58, "RPBE": 0.53, "PBEsol": 0.59}}, "agreement_on_the_sign": {"heaped less flat, for the whole cluster (positive if flat is lower)": "all 3 methods agree", "binding per atom, against lone adatoms": "all 3 methods agree"}, "structures_in_r²SCAN+rVV10": {"surface_cell_ang": [[10.95, -7.74], [7.3, 10.33]], "flat": {"shape": "planar", "raised_atoms": 0, "distances_between_neighbours_ang": [2.65, 2.66, 2.71, 2.74, 2.74, 3.0, 3.18], "each_atom's_nearest_in_the_slab_ang": ["W 2.60, W 2.66", "W 2.67, W 2.70, W 2.87", "W 2.64, W 2.64, W 2.91, W 2.98", "W 2.60, W 2.64, W 2.84", "W 2.61, W 2.64, W 2.95"], "heights_over_the_clean_slab's_highest_atom_but_H_ang": [2.1, 2.12, 2.03, 2.04, 2.11], "largest_move_of_a_slab_atom_but_H_ang": 0.12, "bader_charge_e": 3.11, "atoms'_Hirshfeld_moments_muB": [0.0, 0.0, 0.0, 0.0, 0.0], "moment_of_the_cell_muB": 0.0, "work_function_eV": 4.64, "binding_within_the_cluster_lifted_off_and_frozen_eV": 8.72, "binding_of_that_frozen_cluster_to_the_slab_eV": 14.39, "distance_to_its_periodic_image_ang": 8.2, "atoms_from_its_middle_ang": ["Al 1.14 -1.47 0.02", "Al 0.14 1.08 0.04", "Al -1.56 -1.60 -0.05", "Al 2.80 1.02 -0.04", "Al -2.51 0.97 0.03"], "nearest_slab_atoms_ang": ["W 2.11 -0.37 -2.13", "W -3.38 -0.43 -2.00", "W 3.99 2.25 -2.05", "W -0.60 -0.32 -2.14", "W -1.47 2.28 -2.01", "W -2.48 -3.00 -2.09", "W 0.24 -2.98 -1.99", "W 1.26 2.30 -2.05", "W -4.25 2.21 -2.01", "W 3.00 -2.96 -2.02", "W 4.85 -0.34 -2.02"]}, "heaped": {"shape": "three-dimensional", "raised_atoms": 1, "distances_between_neighbours_ang": [2.55, 2.55, 2.68, 2.68, 2.8, 2.8, 2.8, 2.8], "each_atom's_nearest_in_the_slab_ang": ["W 2.65, W 2.65, W 2.93", "W 2.52, W 2.74", "W 2.65, W 2.65, W 2.93", "W 2.52, W 2.74", "W 3.74"], "heights_over_the_clean_slab's_highest_atom_but_H_ang": [2.12, 2.06, 2.12, 2.06, 3.8], "largest_move_of_a_slab_atom_but_H_ang": 0.11, "atoms'_Hirshfeld_moments_muB": [0.0, 0.0, 0.0, 0.0, 0.0], "moment_of_the_cell_muB": 0.0, "work_function_eV": 4.61, "binding_within_the_cluster_lifted_off_and_frozen_eV": 9.02, "binding_of_that_frozen_cluster_to_the_slab_eV": 13.1, "distance_to_its_periodic_image_ang": 8.9, "atoms_from_its_middle_ang": ["Al 1.70 -1.21 -0.31", "Al 1.08 1.52 -0.37", "Al -1.70 1.21 -0.31", "Al -1.08 -1.52 -0.37", "Al 0.00 0.00 1.37"], "nearest_slab_atoms_ang": ["W -1.89 -2.67 -2.47", "W 1.89 2.67 -2.47", "W -2.77 -0.07 -2.37", "W 0.86 -2.64 -2.37", "W 2.77 0.07 -2.37", "W -0.86 2.64 -2.37", "W 0.00 0.00 -2.37", "W 3.61 -2.55 -2.32", "W -3.61 2.55 -2.32"]}}, "lone_adatom": {"binding_against_the_free_atom_eV": {"r²SCAN+rVV10": 4.28, "RPBE": 3.57, "PBEsol": 4.24}, "in_r²SCAN+rVV10": {"each_atom's_nearest_in_the_slab_ang": ["W 2.55, W 2.55, W 2.90, W 2.90"], "heights_over_the_clean_slab's_highest_atom_but_H_ang": [1.93], "largest_move_of_a_slab_atom_but_H_ang": 0.08, "bader_charge_e": 0.82, "atoms'_Hirshfeld_moments_muB": [0.0], "moment_of_the_cell_muB": 0.0, "work_function_eV": 4.81}}, "free_atom's_unpaired_electrons": {"r²SCAN+rVV10": 1.0, "RPBE": 1.0, "PBEsol": 1.0}, "bulk_metal_cohesive_energy_eV": {"r²SCAN+rVV10": 3.74, "RPBE": 3.16, "PBEsol": 3.81}, "clean_slab_in_r²SCAN+rVV10": {"work_function_eV": 4.98}, "other_runs": "Those of the lone adatom, the clean slab and the other references are in this pair's record of two atoms, and each smaller cluster's in its own.", "run_times": ["search for a cluster's structures on the learned potential PET-MAD-S v1.6.0 (101 atoms): 357 s on 8 vCPUs (AMD EPYC).", "search for a cluster's structures on the learned potential PET-OMat-S v1.0.0 (101 atoms): 517 s on 8 vCPUs (AMD EPYC).", "r²SCAN+rVV10 points of a first look at a cluster (first steps chosen on PET-MAD-S v1.6.0, corrected to them), in the DFT code, 9 runs (101 atoms): 208 to 377 s each on 8 vCPUs (AMD EPYC, Intel Xeon).", "r²SCAN+rVV10 points of a first look at a cluster (first steps chosen on PET-OMat-S v1.0.0, corrected to them), in the DFT code, 7 runs (101 atoms): 216 to 271 s each on 8 vCPUs (AMD EPYC).", "r²SCAN+rVV10 points that relax a cluster, with the search for lower states (first steps chosen on PET-OMat-S v1.0.0, corrected to them), in the DFT code (101 atoms): 660 s on 32 vCPUs (Intel Xeon).", "r²SCAN+rVV10 points that relax a cluster, with the search for lower states (first steps chosen on PET-MAD-S v1.6.0, corrected to them), in the DFT code (101 atoms): 638 s on 32 vCPUs (Intel Xeon).", "RPBE points that relax a cluster, with the search for lower states (first steps chosen on PET-OMat-S v1.0.0, corrected to them), in the DFT code (101 atoms): 469 s on 32 vCPUs (Intel Xeon).", "PBEsol points that relax a cluster, with the search for lower states (first steps chosen on PET-OMat-S v1.0.0, corrected to them), in the DFT code (101 atoms): 351 s on 32 vCPUs (Intel Xeon).", "r²SCAN+rVV10 single points of a cluster lifted off its slab, with the search for lower states, in the DFT code, 2 runs (5 atoms): 131 to 189 s each on 8 vCPUs (AMD EPYC).", "RPBE points that relax a cluster, with the search for lower states (first steps chosen on PET-MAD-S v1.6.0, corrected to them), in the DFT code (101 atoms): 268 s on 32 vCPUs (AMD EPYC).", "PBEsol points that relax a cluster, with the search for lower states (first steps chosen on PET-MAD-S v1.6.0, corrected to them), in the DFT code (101 atoms): 350 s on 32 vCPUs (AMD EPYC)."]}